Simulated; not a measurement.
{"material": "Pnma TiSi(001) on P-3m1 ZrSe₂(0001)", "family": "metals on semiconductors and insulators", "design": {"substrate": "ZrSe2", "film": "TiSi", "fit": 1}, "method": "One abrupt interface between two stoichiometric slabs in vacuum, at 0 K, with the film strained to the substrate. Indices are on the axes of each space group's standard setting. Each crystal was relaxed beforehand in r²SCAN+rVV10 in VASP. The learned potential PET-MAD ranked its faces and endings, and with D3 chose the arrangement, and but for magnetic metals and some other magnets set the film's thinning and inner displacements and each slab's far face, which DFT holds as they are. r²SCAN+rVV10 in our DFT code (PAW, 480 eV, dipole correction) relaxed up to 6 Å on each side of the interface, and the same atoms of each slab alone, for up to three pairs of endings. The values are those of the pair with the highest work of separation less the cost of its two cuts, which is the potential's less what the bare slabs gain in DFT. Band edges are those of the unstrained bulk crystals in HSE06, plus any spin–orbit shift from r²SCAN in VASP, lined up by the atoms' potentials in each slab's middle, and followed to the interface along any field there.", "check_against_measurements": {"summary": "The barriers were compared with published measurements on 249 pairs, whatever face was measured and with a pair's two barriers related by its measured gap, and were 0.45 eV off for electrons and 0.53 for holes (root mean square), with the largest misses on wide gaps. Their differences between two substrates under one metal beat predicting none, though for electrons only narrowly without the gaps of over 5 eV, but those between two metals on one substrate didn't: they were 0.44 eV off against 0.38, though 70% of those measured at 0.2 eV or more had the right sign. The works were compared with those of 62 pairs, mostly from liquid drops on ceramics or glass and then raised by 28% (the median by which the solid metals' calculated surface energies exceed their liquids' measured surface tensions), and were 0.76 J/m² too high on average, most of all on nitrides, SiC and diamond, and their differences were worse than predicting none (1.04 against 0.54 J/m²). The dipole is unchecked. Where two metals' barriers were calculated to differ by 0.65 eV or more, the measured difference was typically a third of that, so a ranking of metals is the calculation's, and may not hold in real contacts. The 25 electron barriers that were calculated at 0.6 eV or less, with 1.5 eV or more for holes, were 0.5 eV too low on average. About a fifth of the library was added after this comparison: most of its magnets, ordered alloys and semimetals, every crystal of over 24 atoms, and those with Pr, Nd or a noble gas. Eleven electron barriers with those metals, seven of them Cr's, were then 0.77 eV off, or 0.43 without Cr on BN, which was 2.2 eV too low. Three more were stopped unfinished.", "properties": {"electron barrier": {"bar": "missed, with an error in a change of substrate of 0.63 eV, against a bar of 0.40 and 1.31 for predicting no change", "least_change_taken_as_resolved": "0.65 eV"}, "hole barrier": {"bar": "missed, with an error in a change of substrate of 0.80 eV, against a bar of 0.40 and 1.71 for predicting no change", "least_change_taken_as_resolved": "0.8 eV"}}, "failed": {"a barrier's change between two metals on one substrate": "an error of 0.44 eV, against a bar of 0.40 and 0.38 for predicting no change", "work of separation": "an error in a change of 1.04 J/m², against a bar of 0.45 and 0.54 for predicting no change"}}, "known_limit": "Against measurements of liquid metals on crystals with a gap, this method's works of separation did worse than predicting no change. They are those of ideal, clean faces, and can be many times the measured ones, above all on diamond, SiC and nitrides.", "warnings": ["Nothing tests how far the two crystals would react in time, or whether this interface could be grown. Other faces, endings or oxygen contents can give very different values."], "caution": "Some of these results are doubtful; see the notes after them.", "substrate": {"formula": "ZrSe2", "space_group": "P-3m1", "lattice_lengths_A": [3.796, 3.796, 6.192], "face": "(0001)", "cells_in_the_ending": 1, "outer_planes_before_relaxing": "Se, Zr at 1.6 Å", "on_the_relaxed_bare_face": "each element's outermost atom lies at a depth of 0.0 Å for Se and 1.6 Å for Zr", "hse06_gap_eV": 0.85, "r2scan_rvv10_gap_without_spin_orbit_coupling_eV": 0.6, "spin_orbit_coupling_included": true, "bare_ionisation_energy_eV": 5.94, "bare_electron_affinity_eV": 5.1}, "film": {"formula": "TiSi", "space_group": "Pnma", "lattice_lengths_A": [6.5, 3.627, 4.988], "face": "(001)", "cells_in_the_ending": 1, "outer_planes_before_relaxing": "TiSi, TiSi at 1.2 Å, TiSi at 2.5 Å", "on_the_relaxed_bare_face": "each element's outermost atom lies at a depth of 0.0 Å for Si and 0.1 Å for Ti", "note": "The lattice lengths are the unstrained crystal's, and the bare levels the strained film's.", "bare_work_function_eV": 4.02}, "fit": "1 cell of TiSi(001) on 2 of ZrSe₂(0001), with [010] along [11-20], in 25.0 Å² and 44 atoms; the film is strained by +4.7% and +1.1% in the plane and −1.3% along its normal", "values": {"electron_barrier_eV": 0.16, "hole_barrier_eV": 0.69, "work_of_separation_J_per_m2": 0.92, "shortest_distance_across_A": 2.45, "interface_dipole_eV": -1.24}, "standard_errors": {"electron_barrier_eV": 0.2, "hole_barrier_eV": 0.2, "interface_dipole_eV": 0.2}, "definitions": {"electron_barrier_eV": "The substrate's conduction edge less the Fermi level.", "hole_barrier_eV": "The Fermi level less the substrate's valence edge.", "work_of_separation_J_per_m2": "The energy to part the interface into two relaxed slabs, with the film still strained.", "shortest_distance_across_A": "The shortest distance between an atom of the substrate and one of the film.", "interface_dipole_eV": "How far joining raises the film's levels against the substrate's, from where a common vacuum level puts them.", "standard_errors": "Rough allowances for tied endings, a field in a slab, charge in r²SCAN's bands or a semimetal's gap on the k-mesh. They aren't statistical, and leave out the method's own error."}, "search": ["the learned potential PET-MAD, with D3's dispersion, relaxed 32 placings, and has a work of separation of 1.21 J/m² for this one", "ZrSe₂ ends, before relaxing and in one cell of its face, in Se, Zr at 1.6 Å", "TiSi ends, before relaxing and in one cell of its face, in TiSi, TiSi at 1.2 Å, TiSi at 2.5 Å"], "other_endings": [], "bonding": "shortest distance across 2.45 Å (Si–Se, the film's atom first); contacts within 1.17 times their covalent radii and 0.7 Å of both atoms' shortest: Si–Se 4.0 per nm² at 2.45 Å, Ti–Se 16.0 per nm² at 2.78–3.03 Å, Ti–Zr 4.0 per nm² at 3.48 Å", "structure": {"cell_A": [[3.796, 0.0, 0.0], [0.0, 6.575, 0.0], [0.0, 0.0, 48.0]], "symbols": "Se Zr Se Se Zr Se Se Zr Se Se Zr Se Se Zr Se Se Zr Se Se Zr Se Se Zr Se Ti Si Si Ti Ti Si Si Ti Ti Si Si Ti Ti Si Si Ti Ti Si Si Ti", "substrate_atoms": 24, "positions_from_the_learned_potential_A": [[1.9, 1.1, 6.85], [3.79, 6.57, 8.42], [3.79, 2.19, 9.97], [1.9, 1.1, 12.99], [0.0, 0.0, 14.56], [3.8, 2.19, 16.13], [1.9, 1.1, 19.18], [0.0, 0.0, 20.75], [3.8, 2.19, 22.32], [1.93, 1.06, 25.36], [0.03, 6.45, 26.8], [0.04, 2.16, 28.4], [0.0, 4.38, 6.85], [1.89, 3.28, 8.42], [1.9, 5.48, 9.97], [-0.0, 4.38, 12.99], [1.9, 3.29, 14.56], [1.9, 5.48, 16.13], [-0.0, 4.38, 19.18], [1.9, 3.29, 20.75], [1.9, 5.48, 22.32], [0.04, 4.34, 25.25], [1.93, 3.34, 26.84], [1.94, 5.43, 28.6], [1.94, 6.05, 41.06], [0.04, 4.38, 41.15], [0.04, 1.16, 40.24], [1.94, 3.02, 40.06], [0.04, 5.37, 38.74], [1.94, 0.61, 38.72], [1.94, 3.87, 37.67], [0.04, 2.06, 37.63], [1.94, 6.25, 36.33], [0.04, 4.43, 36.27], [0.04, 1.15, 35.23], [1.94, 2.97, 35.16], [0.04, 5.35, 33.87], [1.94, 0.59, 33.79], [1.94, 3.91, 32.77], [0.04, 2.14, 32.82], [1.94, 6.23, 31.33], [0.04, 4.44, 31.38], [0.04, 1.1, 30.59], [1.94, 2.99, 30.25]], "relaxed_positions_A": [[1.9, 1.1, 6.85], [3.79, 6.57, 8.42], [3.79, 2.19, 9.97], [1.9, 1.1, 12.99], [0.0, 0.0, 14.56], [3.8, 2.19, 16.13], [1.9, 1.1, 19.18], [0.0, 0.0, 20.75], [3.8, 2.19, 22.32], [1.93, 1.06, 25.34], [0.03, 6.47, 26.81], [0.03, 2.17, 28.43], [0.0, 4.38, 6.85], [1.89, 3.28, 8.42], [1.9, 5.48, 9.97], [0.0, 4.38, 12.99], [1.9, 3.29, 14.56], [1.9, 5.48, 16.13], [0.0, 4.38, 19.18], [1.9, 3.29, 20.75], [1.9, 5.48, 22.32], [0.03, 4.35, 25.25], [1.93, 3.32, 26.85], [1.93, 5.43, 28.57], [1.93, 6.05, 41.11], [0.03, 4.38, 41.19], [0.04, 1.16, 40.29], [1.93, 3.02, 40.11], [0.03, 5.37, 38.79], [1.93, 0.61, 38.77], [1.93, 3.88, 37.71], [0.04, 2.06, 37.68], [1.93, 6.26, 36.37], [0.04, 4.44, 36.31], [0.04, 1.15, 35.27], [1.93, 2.97, 35.21], [0.04, 5.38, 33.89], [1.93, 0.61, 33.83], [1.93, 3.93, 32.81], [0.04, 2.17, 32.87], [1.93, 6.23, 31.38], [0.03, 4.42, 31.38], [0.03, 1.11, 30.64], [1.93, 2.96, 30.31]], "largest_force_eV_per_A": 0.017}, "notes_on_the_results": {"warnings": ["The Fermi level has reached r²SCAN's own conduction band, whose carriers hold it back, so the barriers are less sure. The edges are read just behind the relaxed atoms."]}, "run_times": ["structure search with the learned potential PET-MAD and D3 (44 atoms): 86 s on 16 vCPUs (AMD EPYC).", "r²SCAN+rVV10 potentials and edges of a bulk crystal in our DFT code (3 atoms): 6 s on 16 vCPUs (AMD EPYC).", "HSE06 band edges of a bulk crystal in our DFT code (3 atoms): 7 s on 16 vCPUs (AMD EPYC).", "r²SCAN+rVV10 relaxation of a slab in our DFT code, 3 runs (20 to 44 atoms): 43 to 214 s each on 16 vCPUs (Intel Xeon).", "r²SCAN+rVV10 single point of a slab in our DFT code, 3 runs (20 to 44 atoms): 28 to 182 s each on 16 vCPUs (Intel Xeon)."]}